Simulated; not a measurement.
{"subject": "a clean grain boundary", "material": "RuAl (CsCl type)", "boundary": "Σ31 (651)[-111] symmetric tilt boundary", "method": "Plane-wave PAW DFT in our DFT code, at 0 K, without vibrations or spin–orbit coupling. The cell is a periodic bicrystal of 132 atoms, with two equivalent boundaries about 13 Å apart. r²SCAN relaxed its atoms (to 0.01 eV/Å, from a shaken start in place of the program's test for saddles) and its third vector, with the other two held at r²SCAN's bulk lattice. The boundary's energy is the bicrystal's excess over the perfect crystal, on the same k-points in the plane. The work of separation is the energy to part one boundary into two faces in the same repeat, so it has no plastic work and no larger reconstruction. The faces are as the cut leaves them, and may keep part of the boundary. r²SCAN relaxed the faces on a coarser mesh, and their energy is on the bicrystal's. The values in PBEsol and RPBE are single points on r²SCAN's structures, scaled evenly to each method's own bulk volume. The bicrystal's mesh has 50 k-points, a Gaussian smearing of 0.15 eV is extrapolated to none, and the smooth cutoff's middle is 450 eV in r²SCAN, 450 eV in PBEsol and 450 eV in RPBE. The search for lower electronic states was on for these energies.", "search": "Potentials only proposed the structures. 1,341 trials, many with annealing, varied the grains' slide and the boundary's number of atoms, in one coincidence cell alone, at the crystal's own composition. Most ran on the learned potential NEP89, and the learned potential PET-MAD ranked the best. The first two searches, which were independent, did not end on the same energy. r²SCAN relaxed 3 candidates, and this is the lowest that ended soundly, or the simplest within 0.003 J/m² plus 0.7% of it. The cut is the weakest that the potential found among 111 flat and wavy ones, with the two weakest compared in r²SCAN.", "lab_check": "Our energies of conducting compounds' boundaries have no lab check, as we found no usable measurement.", "our_tests": "These are of samples from all our crystals. Of 62 boundaries searched again, about three times as long and from other seeds, 4 fell by 3 to 5% in energy and no other by over 1%. In 30, grains 1.7 times as thick changed the energy by 1.3% on average (at most 6.5%), and the excess volume by 0.03 Å (10% of its mean). Relaxing 13 again, with no symmetry and the program's own tolerances and test for saddles, left 12 within 0.5%, while one grain of the other transformed. On six, VASP's r²SCAN was within 3% of our DFT code's in the work of separation, and in the energy within 4%, or 0.003 J/m² for a twin of 0.02.", "doubts": ["Its work of separation is an upper bound, as a larger repeat or a further search may find a weaker cut."], "geometry": {"relation": "The upper grain is the lower one turned by 180° about the boundary's normal.", "disorientation_deg": 17.9, "lower_grain's_directions": {"x": "[-111]", "y": "[4 -7 11]"}, "r²SCAN_lattice_constants_A": [2.983, 2.983, 2.983], "in_series": ["symmetric tilt about [-111], at 17.9° (the tilt angle, which is 0° on (110))"]}, "boundary_energy_J_m2": {"r²SCAN": 1.578, "PBEsol": 1.571, "RPBE": 1.399}, "work_of_separation_J_m2": {"r²SCAN": 3.62, "PBEsol": 3.84, "RPBE": 3.02}, "agreement": "The methods agree on the sign of the boundary's energy, and span 11% of r²SCAN's value. The methods agree on the sign of the work of separation, and span 23% of r²SCAN's value.", "r²SCAN_form": {"about": "A bond joins unlike atoms within 3.23 Å, so any between like atoms go uncounted. An atom is disturbed if its nearest shells, of twelve or more atoms, lie, as a root mean square, over a tenth of the shortest bond from their places in either grain. A hole's radius is the distance from its middle to the nearest nucleus. Counts are for one boundary.", "excess_volume_A3_per_A2": 0.26, "repeat_in_coincidence_cells": 1, "repeat's_area_A2": 70.1, "the_boundary's_plane_is": "no mirror or glide plane", "disturbed_atoms_per_nm2": 28.5, "net_bonds_missing_per_nm2": 8.6, "bonds_cut_in_separation_per_nm2": 25.7, "shortest_distances_A": {"bicrystal": {"Al–Al": 2.55, "Al–Ru": 2.38, "Ru–Ru": 2.36}, "bulk": {"Al–Al": 2.98, "Al–Ru": 2.58, "Ru–Ru": 2.98}}, "roomiest_hole's_radius_A": {"bicrystal": 2.1, "bulk": 1.67}}, "r²SCAN_sites": {"about": "The 12 most disturbed of the boundary's unlike sites, and then the bulk's.", "columns": ["element", "height_over_the_boundary_A", "in_each_repeat", "bonds", "shortest_bond_A", "mean_bond_A", "voronoi_volume_A3"], "rows": [["Al", -1.02, 1, 7, 2.46, 2.63, 14.1], ["Ru", -0.99, 1, 7, 2.56, 2.75, 14.4], ["Al", 1.43, 1, 7, 2.41, 2.63, 14.0], ["Ru", 1.25, 1, 7, 2.54, 2.67, 14.2], ["Ru", 0.21, 1, 7, 2.43, 2.52, 12.6], ["Al", 0.16, 1, 7, 2.38, 2.49, 12.4], ["Ru", 0.26, 1, 8, 2.59, 2.74, 16.1], ["Ru", -1.4, 1, 7, 2.44, 2.6, 14.1], ["Al", 0.39, 1, 8, 2.59, 2.74, 16.0], ["Al", -1.52, 1, 7, 2.43, 2.56, 13.9], ["Ru", 1.72, 1, 7, 2.49, 2.58, 14.1], ["Al", 1.85, 1, 7, 2.45, 2.56, 14.0], ["Ru", "bulk", null, 8, 2.58, 2.58, 13.3], ["Al", "bulk", null, 8, 2.58, 2.58, 13.3]]}, "r²SCAN_other_forms": [{"repeat_in_coincidence_cells": 1, "boundary_energy_J_m2": 1.606, "excess_volume_A3_per_A2": 0.25}, {"repeat_in_coincidence_cells": 1, "boundary_energy_J_m2": 1.618, "excess_volume_A3_per_A2": 0.25}], "r²SCAN_structure": {"about": "The relaxed bicrystal, in Cartesian Å. One boundary lies at z = 12.76, and the other at about 0.", "cell": [[5.167, 0.0, 0.0], [1.722, 13.561, 0.0], [0.0, 0.0, 25.527]], "atoms": ["Al 0.93 4.10 0.16", "Ru 5.10 6.43 0.18", "Al 4.22 8.90 0.19", "Al 2.50 6.49 0.20", "Ru 1.65 8.90 0.20", "Ru 3.52 4.09 0.21", "Ru 3.31 11.47 0.26", "Al 5.89 11.31 0.39", "Ru 3.22 0.20 1.25", "Al 0.65 0.21 1.43", "Ru 4.93 2.55 1.72", "Al 2.35 2.55 1.85", "Ru 1.68 5.03 2.21", "Al 4.27 5.10 2.29", "Al 5.96 7.47 2.32", "Ru 3.37 7.48 2.36", "Al 2.47 9.87 2.48", "Ru 5.05 9.86 2.49", "Ru 6.66 12.18 3.01", "Al 4.07 12.17 3.03", "Al 4.16 1.06 3.62", "Ru 1.57 1.04 3.62", "Al 0.73 3.46 4.01", "Ru 3.33 3.47 4.04", "Al 2.53 5.92 4.38", "Ru 5.11 5.93 4.39", "Ru 1.62 8.31 4.57", "Al 4.21 8.33 4.59", "Ru 3.26 10.68 4.90", "Al 5.83 10.67 4.91", "Al 2.40 13.06 5.38", "Ru 4.99 13.09 5.39", "Ru 5.06 1.95 5.89", "Al 2.49 1.96 5.90", "Ru 1.62 4.35 6.28", "Al 4.21 4.35 6.29", "Ru 3.34 6.75 6.58", "Al 5.93 6.75 6.59", "Al 2.45 9.16 6.84", "Ru 5.04 9.15 6.86", "Ru 1.53 11.56 7.19", "Al 4.12 11.56 7.20", "Ru 1.59 0.44 7.68", "Al 4.18 0.44 7.71", "Ru 3.38 2.83 8.23", "Al 0.80 2.82 8.24", "Ru 5.06 5.18 8.59", "Al 2.47 5.16 8.59", "Al 4.18 7.59 8.77", "Ru 1.61 7.59 8.78", "Ru 3.32 10.03 9.08", "Al 5.92 10.06 9.10", "Al 2.39 12.43 9.35", "Ru 4.98 12.49 9.51", "Al 2.48 1.33 10.02", "Ru 5.09 1.29 10.16", "Al 4.24 3.63 10.70", "Ru 1.66 3.61 10.71", "Ru 3.41 6.06 10.81", "Al 0.83 6.04 10.83", "Al 2.48 8.50 10.89", "Ru 5.08 8.47 10.91", "Al 4.29 10.92 11.25", "Ru 1.71 11.09 11.36", "Al 5.52 13.37 11.75", "Ru 2.96 13.24 11.77", "Al 5.96 9.46 12.92", "Ru 1.79 7.13 12.95", "Al 2.67 4.66 12.96", "Al 4.38 7.07 12.96", "Ru 5.23 4.66 12.96", "Ru 3.37 9.47 12.97", "Ru 3.58 2.09 13.03", "Al 1.00 2.25 13.15", "Ru 3.67 13.36 14.01", "Al 6.23 13.35 14.19", "Ru 1.96 11.01 14.48", "Al 4.54 11.01 14.61", "Ru 5.21 8.53 14.98", "Al 2.62 8.46 15.05", "Al 0.93 6.09 15.09", "Ru 3.52 6.08 15.12", "Al 4.42 3.69 15.24", "Ru 1.84 3.70 15.26", "Ru 0.23 1.38 15.77", "Al 2.81 1.39 15.79", "Al 2.73 12.50 16.38", "Ru 5.32 12.52 16.38", "Al 6.16 10.10 16.77", "Ru 3.56 10.09 16.80", "Al 4.36 7.64 17.14", "Ru 1.78 7.63 17.16", "Ru 5.27 5.25 17.33", "Al 2.68 5.23 17.36", "Ru 3.63 2.88 17.66", "Al 1.06 2.89 17.67", "Al 4.49 0.50 18.14", "Ru 1.90 0.48 18.15", "Ru 1.83 11.61 18.65", "Al 4.40 11.60 18.66", "Ru 5.27 9.21 19.05", "Al 2.68 9.21 19.06", "Ru 3.55 6.82 19.35", "Al 0.96 6.81 19.36", "Al 4.44 4.40 19.61", "Ru 1.85 4.41 19.63", "Ru 5.36 2.01 19.96", "Al 2.77 2.00 19.97", "Ru 5.30 13.12 20.45", "Al 2.71 13.12 20.48", "Ru 3.51 10.73 20.99", "Al 6.09 10.74 21.00", "Ru 1.83 8.39 21.36", "Al 4.42 8.40 21.36", "Al 2.71 5.97 21.53", "Ru 5.28 5.97 21.54", "Ru 3.57 3.53 21.84", "Al 0.97 3.50 21.87", "Al 4.50 1.13 22.11", "Ru 1.91 1.07 22.27", "Al 4.41 12.23 22.78", "Ru 1.80 12.27 22.92", "Al 2.65 9.93 23.47", "Ru 5.23 9.95 23.47", "Ru 3.48 7.51 23.57", "Al 6.06 7.52 23.59", "Al 4.40 5.06 23.65", "Ru 1.81 5.09 23.68", "Al 2.60 2.64 24.01", "Ru 5.18 2.47 24.12", "Al 1.37 0.19 24.51", "Ru 3.93 0.32 24.54"]}, "notes_on_the_results": {"doubts": ["In r²SCAN the cleaved cell is spin-polarised."]}, "run_times": ["search for the boundary's low forms, on the learned potential NEP89 (in LAMMPS) and the learned potential PET-MAD, 4 runs: 771 to 944 s each on 16 vCPUs (AMD EPYC, Intel Xeon).", "r²SCAN relaxation of the bulk, in our DFT code (2 atoms): 21 s on 16 vCPUs (AMD EPYC).", "r²SCAN relaxation of one form of the boundary, with single points of it and of the perfect crystal, in our DFT code (132 atoms): 273 s on 32 vCPUs (AMD EPYC).", "r²SCAN relaxation of one form of the boundary, with single points of it and of the perfect crystal, in our DFT code, 2 runs (120 to 128 atoms): 371 to 655 s each on 16 vCPUs (AMD EPYC).", "r²SCAN single points of the bicrystal and the perfect crystal, in our DFT code, 3 runs (120 to 132 atoms): 750 to 3,876 s each on 32 vCPUs (AMD EPYC).", "search for the weakest cut, on the learned potential PET-MAD (132 atoms): 76 s on 16 vCPUs (Intel Xeon).", "r²SCAN relaxation and single point of the cleaved cell, in our DFT code, 2 runs (132 atoms): 2,226 to 4,001 s each on 32 vCPUs (AMD EPYC).", "PBEsol relaxation of the bulk, in our DFT code (2 atoms): 11 s on 16 vCPUs (AMD EPYC).", "PBEsol single points of the bicrystal and the perfect crystal, in our DFT code (132 atoms): 272 s on 32 vCPUs (AMD EPYC).", "PBEsol single point of the cleaved cell, in our DFT code (132 atoms): 365 s on 32 vCPUs (AMD EPYC).", "RPBE relaxation of the bulk, in our DFT code (2 atoms): 16 s on 16 vCPUs (AMD EPYC).", "RPBE single points of the bicrystal and the perfect crystal, in our DFT code (132 atoms): 311 s on 32 vCPUs (AMD EPYC).", "RPBE single point of the cleaved cell, in our DFT code (132 atoms): 653 s on 32 vCPUs (AMD EPYC)."]}